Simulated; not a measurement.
{"series": "Adsorption of AcOH on amorphous HfO₂", "what_changes": "how the surface is ended", "about": "These values are gathered from the members' own records, and the series may have further members that aren't given here. A pair of members is compared in the methods that have both. The methods disagree on it if two put it in opposite orders, each by more than any stated margin, and it's otherwise too close to tell if one is within that margin. Signs are counted likewise. A percentage is null where the mean size is within the margin. Agreement between methods doesn't show that they're right.", "quantities": [{"quantity": "adsorption energy, in eV", "methods_and_checks": ["Plane-wave PAW DFT, with one adsorbate in a periodic slab's cell. A learned potential proposed the poses, r²SCAN+rVV10 relaxed the best, and the other functionals took its lowest structure, which they relaxed again on metals and left as it was elsewhere, so another form may be lower in them. Each value is for the lowest structure found in which the adsorbate stays whole, counted from the clean slab and the free adsorbate, and is negative for binding. A member that reacted in every start, or in effect in its lowest structure, is missing. Reactions weren't searched for and no barrier was calculated, so a member with no remark on a lower product may be only metastable too. Members can also differ in their cell, as each one's coverage shows, and unlike surfaces in their slab's thickness and in how fully they're ended."], "members": [{"member": "bare amorphous HfO₂", "note": "0.8 per nm²; O bonded to the surface's Hf at 2.18 Å, hydrogen-bonded, reaching below the outermost atoms; the search also met a lower product of a reaction, at -2.67 eV in r²SCAN+rVV10; its class is unchecked against measurements", "r²SCAN+rVV10": -1.99, "rev-vdW-DF2": -1.7, "RPBE-D3": -1.46, "HSE06-D3": -1.89, "ωB97M-V": -2.02}, {"member": "amorphous HfO₂ with 6.7 F per nm²", "note": "0.8 per nm²; O bonded to the surface's Hf at 2.13 Å, hydrogen-bonded, with 1 Hf–F bond of the slab opened, reaching below the outermost atoms; counted from a metastable form of the clean slab; the search also met a lower product of a reaction, at -1.80 eV in r²SCAN+rVV10; its class is unchecked against measurements", "r²SCAN+rVV10": -1.66, "rev-vdW-DF2": -1.43, "RPBE-D3": -1.26, "HSE06-D3": -1.62, "ωB97M-V": -1.58}, {"member": "amorphous HfO₂ with 6.7 OH per nm²", "note": "0.8 per nm²; O bonded to the surface's Hf at 2.34 Å, hydrogen-bonded, reaching below the outermost atoms; its class is unchecked against measurements", "r²SCAN+rVV10": -1.33, "rev-vdW-DF2": -1.14, "RPBE-D3": -1.01, "HSE06-D3": -1.31, "ωB97M-V": -1.32}], "agreement": {"margin": 0.05, "all methods": {"on_each_member's_sign": {"agree": 3, "disagree": 0}, "on_each_pair's_order": {"agree": 3, "disagree": 0}}, "rev-vdW-DF2 against r²SCAN+rVV10": {"on_each_member's_sign": {"agree": 3, "disagree": 0}, "on_each_pair's_order": {"agree": 3, "disagree": 0}, "mean_difference": 0.237, "mean_absolute_difference_as_percent_of_the_mean_size": 14.3, "mean_absolute_difference_in_changes_between_members_as_percent_of_their_mean_size": 15.2}, "RPBE-D3 against r²SCAN+rVV10": {"on_each_member's_sign": {"agree": 3, "disagree": 0}, "on_each_pair's_order": {"agree": 3, "disagree": 0}, "mean_difference": 0.417, "mean_absolute_difference_as_percent_of_the_mean_size": 25.1, "mean_absolute_difference_in_changes_between_members_as_percent_of_their_mean_size": 31.8}, "HSE06-D3 against r²SCAN+rVV10": {"on_each_member's_sign": {"agree": 3, "disagree": 0}, "on_each_pair's_order": {"agree": 3, "disagree": 0}, "mean_difference": 0.0533, "mean_absolute_difference_as_percent_of_the_mean_size": 3.2, "mean_absolute_difference_in_changes_between_members_as_percent_of_their_mean_size": 12.1}, "ωB97M-V against r²SCAN+rVV10": {"on_each_member's_sign": {"agree": 3, "disagree": 0}, "on_each_pair's_order": {"agree": 3, "disagree": 0}, "mean_difference": 0.02, "mean_absolute_difference_as_percent_of_the_mean_size": 2.4, "mean_absolute_difference_in_changes_between_members_as_percent_of_their_mean_size": 16.7}}}]}